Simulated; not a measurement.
{"title": "Ordered monolayers of R–NH₂ (R = octyl) on bare monoclinic ZrO₂(001)", "method": "Plane-wave PAW DFT in VASP 6.6.1, at 0 K with no vibrations. rev-vdW-DF2 relaxed the structures, and r²SCAN+rVV10, optB88-vdW and BEEF-vdW are single points on those. The three vdW-DFs use VASP's recommended PAW datasets at 500 eV, and r²SCAN+rVV10 harder ones at 600 eV. The single points have real-space projectors, a dipole correction and on a metal a finer mesh of k-points than the relaxations. Smearing is Gaussian, of 0.15 eV on a metal and otherwise 0.03, and energies are extrapolated to none. At each density, rigid molecules with extended chains were packed from random starts, the learned potential PET-MAD-S with D3 relaxed and varied the best of those, and DFT relaxed the lowest few. The free molecule is the lowest of up to four conformers, with its chain extended. A second search on the potential began from the lowest arrangements of the heads and their protons that it had found with ethyl tails.", "known_errors": "This kind of calculation missed our marks against measured monolayers, each of which was compared at its measured density, or else at the one with the lowest energy per molecule. For 33 layers the change of work function was off by 0.5 to 0.6 eV (69 to 87%, by the functional), mostly too negative, which is about as poor as guessing one value. Only 8 of those were measured from a clean face, and there rev-vdW-DF2 was off by 0.4 eV (56%). The tilts of 22 were off by 23° (109%), mostly too large. The thicknesses of 13 were off by 18%, and the densities of 18 by 19%, both mostly too small. The energies are unchecked. A second, harder search of 55 random layers found a packing over 0.1 eV lower for 3 of them, by up to 0.3 eV (16%). It moved their changes of work function, which depend strongly on the packing, by about 0.14 eV (12%) on average, and by up to 1.6 eV. Finer k-points moved 16 layers' energies by at most 0.02 eV (0.3% on average). The layer is a perfect crystal with at most three molecules in its cell, on a flat face. So small a cell can space the heads unevenly, which overstates a layer's crowding. A real layer has disordered chains, domains and pinholes, and may rebuild the face, as thiolates do on Cu, Ag and Au by binding adatoms. The search started from the stated form of the head, with acidic protons free to move, so another form may be lower. No barrier to forming the layer, or to its falling apart, was calculated. The energies leave out the entropy that a gas loses on binding, and any solvent, so they don't by themselves say which density forms. ", "face": {"name": "bare monoclinic ZrO₂(001)", "made": "The slab was cut from the bulk crystal, with 4 trilayers, of which the lowest is held. Its back is bare and relaxed. It keeps the lattice constants of r²SCAN+rVV10, and was relaxed again in each layer's own cell.", "reference": "In some cells the clean face takes another form, which in rev-vdW-DF2 lowers its energy by 0.14 eV per nm², and changes its work function by +0.34 eV. The energies and changes of work function all count from that form, whose gain per area and vacuum level are from runs in one such cell."}, "molecule": {"formula": "C₈H₁₉N", "smiles": "NCCCCCCCC", "R": "octyl"}, "equation": "R–NH₂ → RNH₂*", "notation": "* marks what is on the face, and a negative energy is downhill from the clean face and the gas. A tilt is from the face's normal, and the thickness runs from the clean face's highest atom to each molecule's highest, both other than H, and is averaged over the cell's molecules. The change of work function is that of the vacuum level over the face, against that under the slab. It leaves out band bending.", "layers": [{"molecules_per_nm²": 3.73, "area_per_molecule_Å²": 26.8, "molecules_in_the_cell": 1, "k_points": "3×3", "energy_of_the_equation_per_molecule_eV": {"rev-vdW-DF2": -1.97, "r²SCAN+rVV10": -2.07, "optB88-vdW": -2.35, "BEEF-vdW": -1.56}, "energy_per_area_in_rev-vdW-DF2_eV_per_nm²": -7.4, "change_of_work_function_eV": {"rev-vdW-DF2": -2.67, "r²SCAN+rVV10": -2.72, "optB88-vdW": -2.68, "BEEF-vdW": -2.68}, "tilt_of_each_tail_degrees": [50], "thickness_Å": 7.7, "gauche_bonds_within_the_cell's_tails": 0, "each_molecule's_bonds_to_the_face_Å": ["N–Zr 2.40"], "packings_relaxed_with_the_potential": 230, "DFT's_other_packings_above_it_eV_per_molecule": [0.0, 0.08]}, {"molecules_per_nm²": 2.48, "area_per_molecule_Å²": 40.2, "molecules_in_the_cell": 2, "k_points": "2×3", "energy_of_the_equation_per_molecule_eV": {"rev-vdW-DF2": -2.07, "r²SCAN+rVV10": -2.15, "optB88-vdW": -2.41, "BEEF-vdW": -1.69}, "energy_per_area_in_rev-vdW-DF2_eV_per_nm²": -5.1, "change_of_work_function_eV": {"rev-vdW-DF2": -1.93, "r²SCAN+rVV10": -1.96, "optB88-vdW": -1.94, "BEEF-vdW": -1.93}, "tilt_of_each_tail_degrees": [58, 71], "thickness_Å": 5.8, "gauche_bonds_within_the_cell's_tails": 0, "each_molecule's_bonds_to_the_face_Å": ["N–Zr 2.34", "N–Zr 2.39"], "packings_relaxed_with_the_potential": 239, "DFT's_other_packings_above_it_eV_per_molecule": [0.19, 0.24], "notes_on_the_results": {"doubts": ["One of the face's O has moved by 1.7 Å under the layer, and the values include that change of the face."]}}], "between_the_densities": {"molecules_per_nm²_with_the_lowest_energy_per_molecule": {"rev-vdW-DF2": 2.48, "r²SCAN+rVV10": 2.48, "optB88-vdW": 2.48, "BEEF-vdW": 2.48}, "one_density_is_within_0.05_eV_of_the_lowest_in_every_method": true, "energy_of_each_added_molecule_eV": {"from 2.48 to 3.73 per nm²": {"rev-vdW-DF2": -1.8, "r²SCAN+rVV10": -1.9, "optB88-vdW": -2.2, "BEEF-vdW": -1.3}}, "note": "An added molecule's energy is a small difference between two layers, which magnifies their errors several times."}, "structure_of_one_layer": {"molecules_per_nm²": 3.73, "cell_Å": [[5.128, 0.0, 0.0], [0.0, 5.232, 0.0], [0.0, 0.0, 42.0]], "atoms_Å": ["O 4.07 3.73 1.00 held", "O 1.31 1.07 1.24 held", "Zr 2.83 5.00 1.90 held", "Zr 0.12 2.43 2.08 held", "O 1.55 3.73 2.69 held", "O 3.70 1.30 2.99 held", "O 3.97 3.99 3.61", "O 0.92 1.59 4.00", "Zr 2.51 2.83 4.51", "Zr 4.82 0.22 4.84", "O 1.27 4.21 5.32", "O 3.25 1.31 5.78", "O 3.65 3.87 6.24", "O 0.49 0.98 6.71", "Zr 2.11 4.98 7.17", "Zr 4.37 2.37 7.53", "O 0.89 3.56 7.95", "O 2.87 1.24 8.46", "O 3.27 3.93 8.97", "O 0.13 1.55 9.41", "Zr 1.66 2.79 9.84", "Zr 4.01 0.20 10.20", "O 0.61 4.27 10.70", "O 2.83 1.66 11.09", "N 3.37 4.33 12.23", "C 4.33 4.38 13.36", "C 4.84 5.78 13.68", "C 5.81 5.72 14.86", "C 6.35 7.08 15.31", "C 7.32 6.96 16.50", "C 7.80 8.30 17.05", "C 8.79 8.16 18.20", "C 9.25 9.51 18.76", "H 3.19 3.33 12.02", "H 2.47 4.77 12.48", "H 5.18 3.74 13.06", "H 3.88 3.93 14.26", "H 5.35 6.21 12.80", "H 3.99 6.45 13.92", "H 6.66 5.06 14.61", "H 5.31 5.24 15.73", "H 6.86 7.58 14.46", "H 5.51 7.74 15.59", "H 6.83 6.39 17.31", "H 8.19 6.35 16.19", "H 6.92 8.89 17.39", "H 8.26 8.89 16.24", "H 9.67 7.58 17.86", "H 8.33 7.56 19.01", "H 8.40 10.09 19.14", "H 9.73 10.12 17.98", "H 9.97 9.39 19.58"]}, "run_times": ["rev-vdW-DF2 relaxation of a molecule in VASP, with the learned potential PET-MAD-S choosing the steps, 2 runs (28 atoms): 209 to 240 s each on 32 vCPUs (AMD EPYC, Intel Xeon).", "single points of a molecule in VASP, in rev-vdW-DF2, optB88-vdW, BEEF-vdW (28 atoms): 288 s on 32 vCPUs (AMD EPYC).", "single points of a molecule in VASP, in r²SCAN+rVV10 (28 atoms): 267 s on 32 vCPUs (AMD EPYC).", "search over packings with the learned potential PET-MAD-S and D3, 6 runs (34 to 52 atoms): 137 to 408 s each on 16 vCPUs (AMD EPYC, Intel Xeon).", "rev-vdW-DF2 relaxation in VASP, with the learned potential PET-MAD-S choosing the steps, 8 runs (52 to 128 atoms): 195 to 1,484 s each on 32 vCPUs (AMD EPYC, Intel Xeon).", "rev-vdW-DF2 relaxation in VASP, with the learned potential PET-MAD-S choosing the steps, 2 runs (24 atoms): 292 to 339 s each on 16 vCPUs (AMD EPYC, Intel Xeon).", "single points in VASP, in rev-vdW-DF2, optB88-vdW, BEEF-vdW, 3 runs (52 to 128 atoms): 202 to 1,043 s each on 32 vCPUs (Intel Xeon).", "single points in VASP, in r²SCAN+rVV10, 4 runs (24 to 128 atoms): 274 to 3,073 s each on 32 vCPUs (AMD EPYC, Intel Xeon).", "single points in VASP, in rev-vdW-DF2, with spin, 2 runs (52 to 128 atoms): 195 to 1,033 s each on 32 vCPUs (Intel Xeon).", "single points in VASP, in rev-vdW-DF2, optB88-vdW, BEEF-vdW (24 atoms): 311 s on 16 vCPUs (AMD EPYC).", "search over packings with the learned potential PET-MAD-S and D3, 7 runs (92 to 128 atoms): 364 to 817 s each on 32 vCPUs (AMD EPYC, Intel Xeon)."]}